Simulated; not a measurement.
{"series": "Thermal ALD from Co(CH2CHCH2)(CO)3 and SiH3Cl", "what_changes": "the film or its face", "about": "These values are gathered from the members' own records, and the series may have further members that aren't given here. A pair of members is compared in the methods that have both. The methods disagree on it if two put it in opposite orders, each by more than any stated margin, and it's otherwise too close to tell if one is within that margin. Signs are counted likewise. A percentage is null where the mean size is within the margin. Agreement between methods doesn't show that they're right.", "quantities": [{"quantity": "the lowest temperature at which the precursor by itself goes on depositing its metal, or a carbide, nitride, oxide or phosphide of it, in K", "methods_and_checks": ["Our own mean-field simulations of thermal ALD on one face of the film, every 25 °C from 50 to 650 °C, with rate constants from plane-wave DFT: rev-vdW-DF2's structures and vibrations, and each functional's single points. Doses are 10 Pa of the precursor for 2 s and 100 Pa of each co-reactant for 10 s. optB88-vdW is close kin to rev-vdW-DF2, and RPBE has no dispersion, which can give a molecule a false barrier to landing. The model has only the film's own surface and buries free carbon only where a quantity says so, so it can miss the decomposition that ends a real window. It assumes that by-products never return, so that an uphill cycle can run, that a dose of Si or B limits itself, and that just one layer of a compound film can react in a cycle, and mixes freely. It also assumes that H and a co-reactant's own species don't crowd the precursor's, though in DFT's layers they do. Many windows rest on that, so a note gives rev-vdW-DF2's value with shared crowding where it differs. Each cycle has its own list of steps, whose choice can change a carbon-bearing precursor's growth hundreds of times, and decide whether there is any. A full layer can jam, since a step's products need their whole size in it, which can give a false lack of growth. Growth can be very sensitive to those sizes: making one residue 7% smaller cut one cycle's a hundredfold, and giving fragments that differ only in H their own sizes, in place of one, moved some onsets by over 200 K, in several functionals alike. Growth counts as the film's where it's near its composition, the precursor doesn't go on depositing with its residues, and no one foreign solid stays favoured, with over one atom a nm² of its foreign elements on the face, through all the doses (in unlimited growth, the precursor's) of the last cycle, or of most of the last ones where they swing. One usually is after some dose, so a real film may be impure. Growth doesn't count as self-limited where a longer dose of the precursor, or of a co-reactant with Al or Zn, was found to raise the deposit steeply, to several layers. All four functionals put every checked deposition from a halide, a carbonyl or RuO4 too far uphill, by about half of its enthalpy's mean size, so a lack of growth, or etching, may be false even where they agree. This model missed our pass mark against published processes (70% of each outcome right, and temperatures within 50 K, better than guessing their median and 75% in order). So did an earlier version, whose cases guided its changes. It ran at its own doses, on flat faces, and is fitted to no case, but wasn't built blind to any. Growth counted, self-limited or not, at any temperature that the paper tried, unless one foreign solid stayed favoured. The figures are rev-vdW-DF2's. Its new cases are too few for a pass. Of 6 processes that grew the metal, it grew it in 3, but all of those are just old cases with one more dose. In 6 that grew an oxide or a nitride, it grew no metal, but nothing else either. For 7 precursors, its temperatures of decomposition were a mean 219 K from the published ones (42% of the absolute temperature; +162 K with its sign), or 120 K (23%; +40 K) if their carbon can become graphite, against 85 K for guessing their median. Many of the published ones are only upper bounds, and one is disputed. On the old cases, which are no test of the changes, it grew the metal in 19 of the 24 that did (RPBE in 4, and rev-vdW-DF2 in 2 if every adsorbate crowds every other), and wrongly in 3 of the 11 that didn't. It was off by 78 K (16%; +58 K) in 18 lowest reported temperatures of growth, against 47 K for guessing, and by 267 K (50%; +255 K) in 8 of decomposition, or 126 K (24%; +37 K) with graphite, against 86 K. Temperatures outside 50 to 650 °C count as those ends, and without graphite 9 of the 15 precursors didn't decompose below 650 °C. Most of the processes that grew the metal burn the ligands of Ru, Rh or Ir, and none confirms the model's growth from a chloride, or of a silicide or an aluminide. The model also missed our pass mark on published processes for Co, Cu, Ni, Pt, W and four nitrides, with no silicide or aluminide among them. They were listed beforehand, but the model was then changed after runs on closely related cycles, and a few weren't calculated. In rev-vdW-DF2 it grew the metal in 13 of 15 that did (7 if every adsorbate crowds every other, and 4 in RPBE), though two of those were only a Cu precursor's own decomposition. The count stayed at 13 until more of nitrogen's steps were added, which made it 14, but that came after these results had been seen, so the gain is no test. It grew the metal in just 2 of 12 more that had been set aside as poorer tests. It grew a conducting nitride in 2 of 10 that did, and only from 450 °C. Of 28 that gave an oxide, another nitride or nothing, it wrongly grew the conductor in 11 (4 with that crowding), and nothing in 14. With O₂ or O₃ as the only co-reactant, all 12 processes of Co, Cu, Ni and W really gave oxides, but it gave the metal in 7. It was off by a mean 122 K (23% of the absolute temperature; +89 K with its sign) in 11 lowest reported temperatures of growth, most of all on the nitrides, against 79 K for guessing their median. In 11 temperatures of decomposition, many only bounds and none on Cu or Ni, it was off by 264 K (51%; +264 K), or 135 K (26%; +84 K) with graphite, against 66 K. Those figures count as 650 °C the 2 that didn't grow below that, and the 7 that didn't decompose (1 with graphite)."], "members": [{"member": "CoSi(100)", "note": "With shared crowding, 448 K. Any metal from the precursor by itself grows at this compound face's rates, though it would soon cover the face, so such growth may be false. At 250 °C in rev-vdW-DF2 the deposit rises in step with the precursor's dose, though the precursor alone deposits almost nothing. That run has only the shared steps, and may crowd the precursor's own O, N or Si differently, so either result may be false. The precursor's carbon has no sink in the model's main runs, so any that stays shuts the face, and limits the growth by assumption. A lack of deposition by the precursor alone, or a window's upper end, is therefore no sign that it's stable. In the other limit, if its carbon can also become graphite with no barrier, which may be too easy, the precursor alone first goes on depositing at 200 °C in rev-vdW-DF2. Only bare C atoms and chains become graphite, so any other fragments can jam the face, and delay that by over 100 K.", "rev-vdW-DF2": 548.0, "r²SCAN+rVV10": 673.0, "optB88-vdW": 473.0, "RPBE": 548.0}, {"member": "CoSi₂(110)", "note": "No temperature can be given in rev-vdW-DF2, r²SCAN+rVV10, optB88-vdW and RPBE. With shared crowding, 773 K. The precursor's carbon has no sink in the model's main runs, so any that stays shuts the face, and limits the growth by assumption. A lack of deposition by the precursor alone, or a window's upper end, is therefore no sign that it's stable. In the other limit, if its carbon can also become graphite with no barrier, which may be too easy, the precursor alone first goes on depositing at 475 °C in rev-vdW-DF2. Only bare C atoms and chains become graphite, so any other fragments can jam the face, and delay that by over 100 K."}, {"member": "CoSi₂(111)", "note": "No temperature can be given in RPBE. With shared crowding, 548 K. Any metal from the precursor by itself grows at this compound face's rates, though it would soon cover the face, so such growth may be false. The precursor's carbon has no sink in the model's main runs, so any that stays shuts the face, and limits the growth by assumption. A lack of deposition by the precursor alone, or a window's upper end, is therefore no sign that it's stable. In the other limit, if its carbon can also become graphite with no barrier, which may be too easy, the precursor alone first goes on depositing at 250 °C in rev-vdW-DF2. Only bare C atoms and chains become graphite, so any other fragments can jam the face, and delay that by over 100 K.", "rev-vdW-DF2": 523.0, "optB88-vdW": 573.0}]}, {"quantity": "the lowest temperature at which one dose of the precursor by itself leaves a C atom a nm² in broken ligands, in K", "methods_and_checks": ["Our own mean-field simulations of thermal ALD on one face of the film, every 25 °C from 50 to 650 °C, with rate constants from plane-wave DFT: rev-vdW-DF2's structures and vibrations, and each functional's single points. Doses are 10 Pa of the precursor for 2 s and 100 Pa of each co-reactant for 10 s. optB88-vdW is close kin to rev-vdW-DF2, and RPBE has no dispersion, which can give a molecule a false barrier to landing. The model has only the film's own surface and buries free carbon only where a quantity says so, so it can miss the decomposition that ends a real window. It assumes that by-products never return, so that an uphill cycle can run, that a dose of Si or B limits itself, and that just one layer of a compound film can react in a cycle, and mixes freely. It also assumes that H and a co-reactant's own species don't crowd the precursor's, though in DFT's layers they do. Many windows rest on that, so a note gives rev-vdW-DF2's value with shared crowding where it differs. Each cycle has its own list of steps, whose choice can change a carbon-bearing precursor's growth hundreds of times, and decide whether there is any. A full layer can jam, since a step's products need their whole size in it, which can give a false lack of growth. Growth can be very sensitive to those sizes: making one residue 7% smaller cut one cycle's a hundredfold, and giving fragments that differ only in H their own sizes, in place of one, moved some onsets by over 200 K, in several functionals alike. Growth counts as the film's where it's near its composition, the precursor doesn't go on depositing with its residues, and no one foreign solid stays favoured, with over one atom a nm² of its foreign elements on the face, through all the doses (in unlimited growth, the precursor's) of the last cycle, or of most of the last ones where they swing. One usually is after some dose, so a real film may be impure. Growth doesn't count as self-limited where a longer dose of the precursor, or of a co-reactant with Al or Zn, was found to raise the deposit steeply, to several layers. All four functionals put every checked deposition from a halide, a carbonyl or RuO4 too far uphill, by about half of its enthalpy's mean size, so a lack of growth, or etching, may be false even where they agree. This model missed our pass mark against published processes (70% of each outcome right, and temperatures within 50 K, better than guessing their median and 75% in order). So did an earlier version, whose cases guided its changes. It ran at its own doses, on flat faces, and is fitted to no case, but wasn't built blind to any. Growth counted, self-limited or not, at any temperature that the paper tried, unless one foreign solid stayed favoured. The figures are rev-vdW-DF2's. Its new cases are too few for a pass. Of 6 processes that grew the metal, it grew it in 3, but all of those are just old cases with one more dose. In 6 that grew an oxide or a nitride, it grew no metal, but nothing else either. For 7 precursors, its temperatures of decomposition were a mean 219 K from the published ones (42% of the absolute temperature; +162 K with its sign), or 120 K (23%; +40 K) if their carbon can become graphite, against 85 K for guessing their median. Many of the published ones are only upper bounds, and one is disputed. On the old cases, which are no test of the changes, it grew the metal in 19 of the 24 that did (RPBE in 4, and rev-vdW-DF2 in 2 if every adsorbate crowds every other), and wrongly in 3 of the 11 that didn't. It was off by 78 K (16%; +58 K) in 18 lowest reported temperatures of growth, against 47 K for guessing, and by 267 K (50%; +255 K) in 8 of decomposition, or 126 K (24%; +37 K) with graphite, against 86 K. Temperatures outside 50 to 650 °C count as those ends, and without graphite 9 of the 15 precursors didn't decompose below 650 °C. Most of the processes that grew the metal burn the ligands of Ru, Rh or Ir, and none confirms the model's growth from a chloride, or of a silicide or an aluminide. The model also missed our pass mark on published processes for Co, Cu, Ni, Pt, W and four nitrides, with no silicide or aluminide among them. They were listed beforehand, but the model was then changed after runs on closely related cycles, and a few weren't calculated. In rev-vdW-DF2 it grew the metal in 13 of 15 that did (7 if every adsorbate crowds every other, and 4 in RPBE), though two of those were only a Cu precursor's own decomposition. The count stayed at 13 until more of nitrogen's steps were added, which made it 14, but that came after these results had been seen, so the gain is no test. It grew the metal in just 2 of 12 more that had been set aside as poorer tests. It grew a conducting nitride in 2 of 10 that did, and only from 450 °C. Of 28 that gave an oxide, another nitride or nothing, it wrongly grew the conductor in 11 (4 with that crowding), and nothing in 14. With O₂ or O₃ as the only co-reactant, all 12 processes of Co, Cu, Ni and W really gave oxides, but it gave the metal in 7. It was off by a mean 122 K (23% of the absolute temperature; +89 K with its sign) in 11 lowest reported temperatures of growth, most of all on the nitrides, against 79 K for guessing their median. In 11 temperatures of decomposition, many only bounds and none on Cu or Ni, it was off by 264 K (51%; +264 K), or 135 K (26%; +84 K) with graphite, against 66 K. Those figures count as 650 °C the 2 that didn't grow below that, and the 7 that didn't decompose (1 with graphite)."], "members": [{"member": "CoSi(100)", "note": "With shared crowding, 423 K. Any metal from the precursor by itself grows at this compound face's rates, though it would soon cover the face, so such growth may be false. At 250 °C in rev-vdW-DF2 the deposit rises in step with the precursor's dose, though the precursor alone deposits almost nothing. That run has only the shared steps, and may crowd the precursor's own O, N or Si differently, so either result may be false. The precursor's carbon has no sink in the model's main runs, so any that stays shuts the face, and limits the growth by assumption. A lack of deposition by the precursor alone, or a window's upper end, is therefore no sign that it's stable. In the other limit, if its carbon can also become graphite with no barrier, which may be too easy, the precursor alone first goes on depositing at 200 °C in rev-vdW-DF2. Only bare C atoms and chains become graphite, so any other fragments can jam the face, and delay that by over 100 K.", "rev-vdW-DF2": 398.0, "r²SCAN+rVV10": 423.0, "optB88-vdW": 398.0, "RPBE": 398.0}, {"member": "CoSi₂(110)", "note": "None up to 923 K in RPBE. Perhaps lower in rev-vdW-DF2, r²SCAN+rVV10 and optB88-vdW. The precursor's carbon has no sink in the model's main runs, so any that stays shuts the face, and limits the growth by assumption. A lack of deposition by the precursor alone, or a window's upper end, is therefore no sign that it's stable. In the other limit, if its carbon can also become graphite with no barrier, which may be too easy, the precursor alone first goes on depositing at 475 °C in rev-vdW-DF2. Only bare C atoms and chains become graphite, so any other fragments can jam the face, and delay that by over 100 K.", "rev-vdW-DF2": 323.0, "r²SCAN+rVV10": 323.0, "optB88-vdW": 323.0}, {"member": "CoSi₂(111)", "note": "None up to 923 K in RPBE. Perhaps lower in rev-vdW-DF2, r²SCAN+rVV10 and optB88-vdW. Any metal from the precursor by itself grows at this compound face's rates, though it would soon cover the face, so such growth may be false. The precursor's carbon has no sink in the model's main runs, so any that stays shuts the face, and limits the growth by assumption. A lack of deposition by the precursor alone, or a window's upper end, is therefore no sign that it's stable. In the other limit, if its carbon can also become graphite with no barrier, which may be too easy, the precursor alone first goes on depositing at 250 °C in rev-vdW-DF2. Only bare C atoms and chains become graphite, so any other fragments can jam the face, and delay that by over 100 K.", "rev-vdW-DF2": 323.0, "r²SCAN+rVV10": 323.0, "optB88-vdW": 323.0}], "agreement": {"margin": 25.0, "all methods but RPBE": {"on_each_member's_sign": {"agree": 3, "disagree": 0}, "on_each_pair's_order": {"agree": 2, "disagree": 0, "too_close_to_tell": 1}}, "all methods": {"on_each_member's_sign": {"agree": 3, "disagree": 0}, "on_each_pair's_order": {"agree": 2, "disagree": 0, "too_close_to_tell": 1}}, "r²SCAN+rVV10 against rev-vdW-DF2": {"on_each_member's_sign": {"agree": 3, "disagree": 0}, "on_each_pair's_order": {"agree": 2, "disagree": 0, "too_close_to_tell": 1}, "mean_difference": 8.33, "mean_absolute_difference_as_percent_of_the_mean_size": 2.4, "mean_absolute_difference_in_changes_between_members_as_percent_of_their_mean_size": 33.3}, "optB88-vdW against rev-vdW-DF2": {"on_each_member's_sign": {"agree": 3, "disagree": 0}, "on_each_pair's_order": {"agree": 2, "disagree": 0, "too_close_to_tell": 1}, "mean_difference": 0.0, "mean_absolute_difference_as_percent_of_the_mean_size": 0.0, "mean_absolute_difference_in_changes_between_members_as_percent_of_their_mean_size": 0.0}}}, {"quantity": "the lowest temperature at which the precursor by itself goes on depositing if its carbon can also become graphite with no barrier, in K", "methods_and_checks": ["Our own mean-field simulations of thermal ALD on one face of the film, every 25 °C from 50 to 650 °C, with rate constants from plane-wave DFT: rev-vdW-DF2's structures and vibrations, and each functional's single points. Doses are 10 Pa of the precursor for 2 s and 100 Pa of each co-reactant for 10 s. optB88-vdW is close kin to rev-vdW-DF2, and RPBE has no dispersion, which can give a molecule a false barrier to landing. The model has only the film's own surface and buries free carbon only where a quantity says so, so it can miss the decomposition that ends a real window. It assumes that by-products never return, so that an uphill cycle can run, that a dose of Si or B limits itself, and that just one layer of a compound film can react in a cycle, and mixes freely. It also assumes that H and a co-reactant's own species don't crowd the precursor's, though in DFT's layers they do. Many windows rest on that, so a note gives rev-vdW-DF2's value with shared crowding where it differs. Each cycle has its own list of steps, whose choice can change a carbon-bearing precursor's growth hundreds of times, and decide whether there is any. A full layer can jam, since a step's products need their whole size in it, which can give a false lack of growth. Growth can be very sensitive to those sizes: making one residue 7% smaller cut one cycle's a hundredfold, and giving fragments that differ only in H their own sizes, in place of one, moved some onsets by over 200 K, in several functionals alike. Growth counts as the film's where it's near its composition, the precursor doesn't go on depositing with its residues, and no one foreign solid stays favoured, with over one atom a nm² of its foreign elements on the face, through all the doses (in unlimited growth, the precursor's) of the last cycle, or of most of the last ones where they swing. One usually is after some dose, so a real film may be impure. Growth doesn't count as self-limited where a longer dose of the precursor, or of a co-reactant with Al or Zn, was found to raise the deposit steeply, to several layers. All four functionals put every checked deposition from a halide, a carbonyl or RuO4 too far uphill, by about half of its enthalpy's mean size, so a lack of growth, or etching, may be false even where they agree. This model missed our pass mark against published processes (70% of each outcome right, and temperatures within 50 K, better than guessing their median and 75% in order). So did an earlier version, whose cases guided its changes. It ran at its own doses, on flat faces, and is fitted to no case, but wasn't built blind to any. Growth counted, self-limited or not, at any temperature that the paper tried, unless one foreign solid stayed favoured. The figures are rev-vdW-DF2's. Its new cases are too few for a pass. Of 6 processes that grew the metal, it grew it in 3, but all of those are just old cases with one more dose. In 6 that grew an oxide or a nitride, it grew no metal, but nothing else either. For 7 precursors, its temperatures of decomposition were a mean 219 K from the published ones (42% of the absolute temperature; +162 K with its sign), or 120 K (23%; +40 K) if their carbon can become graphite, against 85 K for guessing their median. Many of the published ones are only upper bounds, and one is disputed. On the old cases, which are no test of the changes, it grew the metal in 19 of the 24 that did (RPBE in 4, and rev-vdW-DF2 in 2 if every adsorbate crowds every other), and wrongly in 3 of the 11 that didn't. It was off by 78 K (16%; +58 K) in 18 lowest reported temperatures of growth, against 47 K for guessing, and by 267 K (50%; +255 K) in 8 of decomposition, or 126 K (24%; +37 K) with graphite, against 86 K. Temperatures outside 50 to 650 °C count as those ends, and without graphite 9 of the 15 precursors didn't decompose below 650 °C. Most of the processes that grew the metal burn the ligands of Ru, Rh or Ir, and none confirms the model's growth from a chloride, or of a silicide or an aluminide. The model also missed our pass mark on published processes for Co, Cu, Ni, Pt, W and four nitrides, with no silicide or aluminide among them. They were listed beforehand, but the model was then changed after runs on closely related cycles, and a few weren't calculated. In rev-vdW-DF2 it grew the metal in 13 of 15 that did (7 if every adsorbate crowds every other, and 4 in RPBE), though two of those were only a Cu precursor's own decomposition. The count stayed at 13 until more of nitrogen's steps were added, which made it 14, but that came after these results had been seen, so the gain is no test. It grew the metal in just 2 of 12 more that had been set aside as poorer tests. It grew a conducting nitride in 2 of 10 that did, and only from 450 °C. Of 28 that gave an oxide, another nitride or nothing, it wrongly grew the conductor in 11 (4 with that crowding), and nothing in 14. With O₂ or O₃ as the only co-reactant, all 12 processes of Co, Cu, Ni and W really gave oxides, but it gave the metal in 7. It was off by a mean 122 K (23% of the absolute temperature; +89 K with its sign) in 11 lowest reported temperatures of growth, most of all on the nitrides, against 79 K for guessing their median. In 11 temperatures of decomposition, many only bounds and none on Cu or Ni, it was off by 264 K (51%; +264 K), or 135 K (26%; +84 K) with graphite, against 66 K. Those figures count as 650 °C the 2 that didn't grow below that, and the 7 that didn't decompose (1 with graphite)."], "members": [{"member": "CoSi(100)", "note": "With shared crowding, 423 K. Any metal from the precursor by itself grows at this compound face's rates, though it would soon cover the face, so such growth may be false. At 250 °C in rev-vdW-DF2 the deposit rises in step with the precursor's dose, though the precursor alone deposits almost nothing. That run has only the shared steps, and may crowd the precursor's own O, N or Si differently, so either result may be false. The precursor's carbon has no sink in the model's main runs, so any that stays shuts the face, and limits the growth by assumption. A lack of deposition by the precursor alone, or a window's upper end, is therefore no sign that it's stable. In the other limit, if its carbon can also become graphite with no barrier, which may be too easy, the precursor alone first goes on depositing at 200 °C in rev-vdW-DF2. Only bare C atoms and chains become graphite, so any other fragments can jam the face, and delay that by over 100 K.", "rev-vdW-DF2": 473.0, "optB88-vdW": 473.0, "RPBE": 523.0}, {"member": "CoSi₂(110)", "note": "No temperature can be given in RPBE. With shared crowding, none. The precursor's carbon has no sink in the model's main runs, so any that stays shuts the face, and limits the growth by assumption. A lack of deposition by the precursor alone, or a window's upper end, is therefore no sign that it's stable. In the other limit, if its carbon can also become graphite with no barrier, which may be too easy, the precursor alone first goes on depositing at 475 °C in rev-vdW-DF2. Only bare C atoms and chains become graphite, so any other fragments can jam the face, and delay that by over 100 K.", "rev-vdW-DF2": 748.0, "r²SCAN+rVV10": 798.0, "optB88-vdW": 723.0}, {"member": "CoSi₂(111)", "note": "No temperature can be given in RPBE. With shared crowding, 548 K. Any metal from the precursor by itself grows at this compound face's rates, though it would soon cover the face, so such growth may be false. The precursor's carbon has no sink in the model's main runs, so any that stays shuts the face, and limits the growth by assumption. A lack of deposition by the precursor alone, or a window's upper end, is therefore no sign that it's stable. In the other limit, if its carbon can also become graphite with no barrier, which may be too easy, the precursor alone first goes on depositing at 250 °C in rev-vdW-DF2. Only bare C atoms and chains become graphite, so any other fragments can jam the face, and delay that by over 100 K.", "rev-vdW-DF2": 523.0, "optB88-vdW": 573.0}]}, {"quantity": "the width of the film's window of self-limited growth up to 400 °C, in K (25 for each temperature in it)", "methods_and_checks": ["Our own mean-field simulations of thermal ALD on one face of the film, every 25 °C from 50 to 650 °C, with rate constants from plane-wave DFT: rev-vdW-DF2's structures and vibrations, and each functional's single points. Doses are 10 Pa of the precursor for 2 s and 100 Pa of each co-reactant for 10 s. optB88-vdW is close kin to rev-vdW-DF2, and RPBE has no dispersion, which can give a molecule a false barrier to landing. The model has only the film's own surface and buries free carbon only where a quantity says so, so it can miss the decomposition that ends a real window. It assumes that by-products never return, so that an uphill cycle can run, that a dose of Si or B limits itself, and that just one layer of a compound film can react in a cycle, and mixes freely. It also assumes that H and a co-reactant's own species don't crowd the precursor's, though in DFT's layers they do. Many windows rest on that, so a note gives rev-vdW-DF2's value with shared crowding where it differs. Each cycle has its own list of steps, whose choice can change a carbon-bearing precursor's growth hundreds of times, and decide whether there is any. A full layer can jam, since a step's products need their whole size in it, which can give a false lack of growth. Growth can be very sensitive to those sizes: making one residue 7% smaller cut one cycle's a hundredfold, and giving fragments that differ only in H their own sizes, in place of one, moved some onsets by over 200 K, in several functionals alike. Growth counts as the film's where it's near its composition, the precursor doesn't go on depositing with its residues, and no one foreign solid stays favoured, with over one atom a nm² of its foreign elements on the face, through all the doses (in unlimited growth, the precursor's) of the last cycle, or of most of the last ones where they swing. One usually is after some dose, so a real film may be impure. Growth doesn't count as self-limited where a longer dose of the precursor, or of a co-reactant with Al or Zn, was found to raise the deposit steeply, to several layers. All four functionals put every checked deposition from a halide, a carbonyl or RuO4 too far uphill, by about half of its enthalpy's mean size, so a lack of growth, or etching, may be false even where they agree. This model missed our pass mark against published processes (70% of each outcome right, and temperatures within 50 K, better than guessing their median and 75% in order). So did an earlier version, whose cases guided its changes. It ran at its own doses, on flat faces, and is fitted to no case, but wasn't built blind to any. Growth counted, self-limited or not, at any temperature that the paper tried, unless one foreign solid stayed favoured. The figures are rev-vdW-DF2's. Its new cases are too few for a pass. Of 6 processes that grew the metal, it grew it in 3, but all of those are just old cases with one more dose. In 6 that grew an oxide or a nitride, it grew no metal, but nothing else either. For 7 precursors, its temperatures of decomposition were a mean 219 K from the published ones (42% of the absolute temperature; +162 K with its sign), or 120 K (23%; +40 K) if their carbon can become graphite, against 85 K for guessing their median. Many of the published ones are only upper bounds, and one is disputed. On the old cases, which are no test of the changes, it grew the metal in 19 of the 24 that did (RPBE in 4, and rev-vdW-DF2 in 2 if every adsorbate crowds every other), and wrongly in 3 of the 11 that didn't. It was off by 78 K (16%; +58 K) in 18 lowest reported temperatures of growth, against 47 K for guessing, and by 267 K (50%; +255 K) in 8 of decomposition, or 126 K (24%; +37 K) with graphite, against 86 K. Temperatures outside 50 to 650 °C count as those ends, and without graphite 9 of the 15 precursors didn't decompose below 650 °C. Most of the processes that grew the metal burn the ligands of Ru, Rh or Ir, and none confirms the model's growth from a chloride, or of a silicide or an aluminide. The model also missed our pass mark on published processes for Co, Cu, Ni, Pt, W and four nitrides, with no silicide or aluminide among them. They were listed beforehand, but the model was then changed after runs on closely related cycles, and a few weren't calculated. In rev-vdW-DF2 it grew the metal in 13 of 15 that did (7 if every adsorbate crowds every other, and 4 in RPBE), though two of those were only a Cu precursor's own decomposition. The count stayed at 13 until more of nitrogen's steps were added, which made it 14, but that came after these results had been seen, so the gain is no test. It grew the metal in just 2 of 12 more that had been set aside as poorer tests. It grew a conducting nitride in 2 of 10 that did, and only from 450 °C. Of 28 that gave an oxide, another nitride or nothing, it wrongly grew the conductor in 11 (4 with that crowding), and nothing in 14. With O₂ or O₃ as the only co-reactant, all 12 processes of Co, Cu, Ni and W really gave oxides, but it gave the metal in 7. It was off by a mean 122 K (23% of the absolute temperature; +89 K with its sign) in 11 lowest reported temperatures of growth, most of all on the nitrides, against 79 K for guessing their median. In 11 temperatures of decomposition, many only bounds and none on Cu or Ni, it was off by 264 K (51%; +264 K), or 135 K (26%; +84 K) with graphite, against 66 K. Those figures count as 650 °C the 2 that didn't grow below that, and the 7 that didn't decompose (1 with graphite)."], "members": [{"member": "CoSi(100)", "note": "Any metal from the precursor by itself grows at this compound face's rates, though it would soon cover the face, so such growth may be false. At 250 °C in rev-vdW-DF2 the deposit rises in step with the precursor's dose, though the precursor alone deposits almost nothing. That run has only the shared steps, and may crowd the precursor's own O, N or Si differently, so either result may be false. The precursor's carbon has no sink in the model's main runs, so any that stays shuts the face, and limits the growth by assumption. A lack of deposition by the precursor alone, or a window's upper end, is therefore no sign that it's stable. In the other limit, if its carbon can also become graphite with no barrier, which may be too easy, the precursor alone first goes on depositing at 200 °C in rev-vdW-DF2. Only bare C atoms and chains become graphite, so any other fragments can jam the face, and delay that by over 100 K. Growth counts as self-limited at 375 to 650 °C in RPBE, though it's unlimited at a lower temperature. Only thresholds tell the two apart, so it may still rise in step with the dose.", "rev-vdW-DF2": 0.0, "r²SCAN+rVV10": 0.0, "optB88-vdW": 0.0, "RPBE": 0.0}, {"member": "CoSi₂(110)", "note": "The precursor's carbon has no sink in the model's main runs, so any that stays shuts the face, and limits the growth by assumption. A lack of deposition by the precursor alone, or a window's upper end, is therefore no sign that it's stable. In the other limit, if its carbon can also become graphite with no barrier, which may be too easy, the precursor alone first goes on depositing at 475 °C in rev-vdW-DF2. Only bare C atoms and chains become graphite, so any other fragments can jam the face, and delay that by over 100 K. Near or below the simulated amounts of SiCl*, DFT's layers rebuild the face or react, so their saturation is unsure, and a real face may go on reacting.", "rev-vdW-DF2": 0.0, "r²SCAN+rVV10": 0.0, "optB88-vdW": 0.0, "RPBE": 0.0}, {"member": "CoSi₂(111)", "note": "With shared crowding, 50 K. Any metal from the precursor by itself grows at this compound face's rates, though it would soon cover the face, so such growth may be false. The precursor's carbon has no sink in the model's main runs, so any that stays shuts the face, and limits the growth by assumption. A lack of deposition by the precursor alone, or a window's upper end, is therefore no sign that it's stable. In the other limit, if its carbon can also become graphite with no barrier, which may be too easy, the precursor alone first goes on depositing at 250 °C in rev-vdW-DF2. Only bare C atoms and chains become graphite, so any other fragments can jam the face, and delay that by over 100 K. In rev-vdW-DF2 at 400 °C a dose converts or removes nearly all of the main solid in the one layer within reach, so with a deeper reach it might go on. Near or below the simulated amounts of Cl*, DFT's layers rebuild the face or react, so their saturation is unsure, and a real face may go on reacting.", "rev-vdW-DF2": 0.0, "r²SCAN+rVV10": 0.0, "optB88-vdW": 0.0, "RPBE": 0.0}], "agreement": {"margin": 25.0, "all methods but RPBE": {"on_each_member's_sign": {"agree": 0, "disagree": 0, "too_close_to_tell": 3}, "on_each_pair's_order": {"agree": 0, "disagree": 0, "too_close_to_tell": 3}}, "all methods": {"on_each_member's_sign": {"agree": 0, "disagree": 0, "too_close_to_tell": 3}, "on_each_pair's_order": {"agree": 0, "disagree": 0, "too_close_to_tell": 3}}, "r²SCAN+rVV10 against rev-vdW-DF2": {"on_each_member's_sign": {"agree": 0, "disagree": 0, "too_close_to_tell": 3}, "on_each_pair's_order": {"agree": 0, "disagree": 0, "too_close_to_tell": 3}, "mean_difference": 0.0, "mean_absolute_difference_as_percent_of_the_mean_size": null, "mean_absolute_difference_in_changes_between_members_as_percent_of_their_mean_size": null}, "optB88-vdW against rev-vdW-DF2": {"on_each_member's_sign": {"agree": 0, "disagree": 0, "too_close_to_tell": 3}, "on_each_pair's_order": {"agree": 0, "disagree": 0, "too_close_to_tell": 3}, "mean_difference": 0.0, "mean_absolute_difference_as_percent_of_the_mean_size": null, "mean_absolute_difference_in_changes_between_members_as_percent_of_their_mean_size": null}, "RPBE against rev-vdW-DF2": {"on_each_member's_sign": {"agree": 0, "disagree": 0, "too_close_to_tell": 3}, "on_each_pair's_order": {"agree": 0, "disagree": 0, "too_close_to_tell": 3}, "mean_difference": 0.0, "mean_absolute_difference_as_percent_of_the_mean_size": null, "mean_absolute_difference_in_changes_between_members_as_percent_of_their_mean_size": null}}}]}